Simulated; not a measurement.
{"series": "Ordered monolayers: R = 1H,1H,2H,2H-perfluorodecyl; bare Al(111); 3.63 molecules per nm²", "what_changes": "the head", "about": "These values are gathered from the members' own records, and the series may have further members that aren't given here. A pair of members is compared in the methods that have both. The methods disagree on it if two put it in opposite orders, each by more than any stated margin, and it's otherwise too close to tell if one is within that margin. Signs are counted likewise. A percentage is null where the mean size is within the margin. Agreement between methods doesn't show that they're right.", "quantities": [{"quantity": "the energy of the equation, per molecule, in eV", "methods_and_checks": ["Plane-wave PAW DFT in VASP 6.6.1, at 0 K with no vibrations. rev-vdW-DF2 relaxed the structures, and r²SCAN+rVV10, optB88-vdW and BEEF-vdW are single points on those. This slab is thin: in single points with six more planes, three layers bound 0.05 to 0.14 eV (3 to 4%) more weakly, and their changes of work function were up to 0.1 eV (8%) more negative. These calculations missed our marks against measured monolayers, as their changes of work function are off by 69 to 87%, mostly too negative, and their energies are unchecked. A second, harder search of 55 random layers found a packing over 0.1 eV lower for 3 of them, by up to 0.3 eV (16%). It moved their changes of work function, which depend strongly on the packing, by about 0.14 eV (12%) on average, and by up to 1.6 eV."], "members": [{"member": "R–COOH → RCOO* + ½ H₂", "rev-vdW-DF2": -2.4, "r²SCAN+rVV10": -2.66, "optB88-vdW": -3.06, "BEEF-vdW": -2.44}, {"member": "R–C≡CH → RCC* + ½ H₂", "rev-vdW-DF2": -1.1, "r²SCAN+rVV10": -1.21, "optB88-vdW": -1.56, "BEEF-vdW": -1.22}, {"member": "R–NH₂ → RNH₂*", "rev-vdW-DF2": -1.4, "r²SCAN+rVV10": -1.61, "optB88-vdW": -1.9, "BEEF-vdW": -1.39}, {"member": "R–OH → RO* + ½ H₂", "rev-vdW-DF2": -1.69, "r²SCAN+rVV10": -1.85, "optB88-vdW": -2.23, "BEEF-vdW": -1.71}, {"member": "R–PO(OH)₂ → RPO₃* + H₂", "rev-vdW-DF2": -3.87, "r²SCAN+rVV10": -4.19, "optB88-vdW": -4.62, "BEEF-vdW": -3.85}, {"member": "R–PO(OH)₂ → RPO₃H* + ½ H₂", "rev-vdW-DF2": -2.99, "r²SCAN+rVV10": -3.27, "optB88-vdW": -3.69, "BEEF-vdW": -2.9}, {"member": "R–SH → RS* + ½ H₂", "rev-vdW-DF2": -1.82, "r²SCAN+rVV10": -1.97, "optB88-vdW": -2.36, "BEEF-vdW": -1.85}, {"member": "R–SO₃H → RSO₃* + ½ H₂", "rev-vdW-DF2": -2.8, "r²SCAN+rVV10": -3.03, "optB88-vdW": -3.5, "BEEF-vdW": -2.86}], "agreement": {"margin": 0.1, "all methods": {"on_each_member's_sign": {"agree": 8, "disagree": 0}, "on_each_pair's_order": {"agree": 27, "disagree": 0, "too_close_to_tell": 1}}, "r²SCAN+rVV10 against rev-vdW-DF2": {"on_each_member's_sign": {"agree": 8, "disagree": 0}, "on_each_pair's_order": {"agree": 28, "disagree": 0}, "mean_difference": -0.215, "mean_absolute_difference_as_percent_of_the_mean_size": 9.5, "mean_absolute_difference_in_changes_between_members_as_percent_of_their_mean_size": 7.8}, "optB88-vdW against rev-vdW-DF2": {"on_each_member's_sign": {"agree": 8, "disagree": 0}, "on_each_pair's_order": {"agree": 28, "disagree": 0}, "mean_difference": -0.606, "mean_absolute_difference_as_percent_of_the_mean_size": 26.8, "mean_absolute_difference_in_changes_between_members_as_percent_of_their_mean_size": 11.6}, "BEEF-vdW against rev-vdW-DF2": {"on_each_member's_sign": {"agree": 8, "disagree": 0}, "on_each_pair's_order": {"agree": 27, "disagree": 0, "too_close_to_tell": 1}, "mean_difference": -0.0187, "mean_absolute_difference_as_percent_of_the_mean_size": 2.2, "mean_absolute_difference_in_changes_between_members_as_percent_of_their_mean_size": 6.5}}}, {"quantity": "the change of work function, in eV", "methods_and_checks": ["Plane-wave PAW DFT in VASP 6.6.1, at 0 K with no vibrations. rev-vdW-DF2 relaxed the structures, and r²SCAN+rVV10, optB88-vdW and BEEF-vdW are single points on those. This slab is thin: in single points with six more planes, three layers bound 0.05 to 0.14 eV (3 to 4%) more weakly, and their changes of work function were up to 0.1 eV (8%) more negative. These calculations missed our marks against measured monolayers, as their changes of work function are off by 69 to 87%, mostly too negative, and their energies are unchecked. A second, harder search of 55 random layers found a packing over 0.1 eV lower for 3 of them, by up to 0.3 eV (16%). It moved their changes of work function, which depend strongly on the packing, by about 0.14 eV (12%) on average, and by up to 1.6 eV."], "members": [{"member": "R–COOH → RCOO* + ½ H₂", "rev-vdW-DF2": 0.44, "r²SCAN+rVV10": 0.32, "optB88-vdW": 0.49, "BEEF-vdW": 0.55}, {"member": "R–C≡CH → RCC* + ½ H₂", "rev-vdW-DF2": 0.49, "r²SCAN+rVV10": 0.37, "optB88-vdW": 0.54, "BEEF-vdW": 0.59}, {"member": "R–NH₂ → RNH₂*", "rev-vdW-DF2": -1.26, "r²SCAN+rVV10": -1.48, "optB88-vdW": -1.23, "BEEF-vdW": -1.24}, {"member": "R–OH → RO* + ½ H₂", "rev-vdW-DF2": 0.12, "r²SCAN+rVV10": 0.02, "optB88-vdW": 0.15, "BEEF-vdW": 0.18}, {"member": "R–PO(OH)₂ → RPO₃* + H₂", "rev-vdW-DF2": 0.93, "r²SCAN+rVV10": 0.86, "optB88-vdW": 1.01, "BEEF-vdW": 1.08}, {"member": "R–PO(OH)₂ → RPO₃H* + ½ H₂", "rev-vdW-DF2": 0.5, "r²SCAN+rVV10": 0.41, "optB88-vdW": 0.54, "BEEF-vdW": 0.59}, {"member": "R–SH → RS* + ½ H₂", "rev-vdW-DF2": 0.48, "r²SCAN+rVV10": 0.42, "optB88-vdW": 0.54, "BEEF-vdW": 0.57}, {"member": "R–SO₃H → RSO₃* + ½ H₂", "rev-vdW-DF2": 0.73, "r²SCAN+rVV10": 0.69, "optB88-vdW": 0.78, "BEEF-vdW": 0.84}], "agreement": {"margin": 0.3, "all methods": {"on_each_member's_sign": {"agree": 7, "disagree": 0, "too_close_to_tell": 1}, "on_each_pair's_order": {"agree": 16, "disagree": 0, "too_close_to_tell": 12}}, "r²SCAN+rVV10 against rev-vdW-DF2": {"on_each_member's_sign": {"agree": 7, "disagree": 0, "too_close_to_tell": 1}, "on_each_pair's_order": {"agree": 16, "disagree": 0, "too_close_to_tell": 12}, "mean_difference": -0.103, "mean_absolute_difference_as_percent_of_the_mean_size": 16.6, "mean_absolute_difference_in_changes_between_members_as_percent_of_their_mean_size": 9.3}, "optB88-vdW against rev-vdW-DF2": {"on_each_member's_sign": {"agree": 7, "disagree": 0, "too_close_to_tell": 1}, "on_each_pair's_order": {"agree": 17, "disagree": 0, "too_close_to_tell": 11}, "mean_difference": 0.0488, "mean_absolute_difference_as_percent_of_the_mean_size": 7.9, "mean_absolute_difference_in_changes_between_members_as_percent_of_their_mean_size": 2.9}, "BEEF-vdW against rev-vdW-DF2": {"on_each_member's_sign": {"agree": 7, "disagree": 0, "too_close_to_tell": 1}, "on_each_pair's_order": {"agree": 17, "disagree": 0, "too_close_to_tell": 11}, "mean_difference": 0.0912, "mean_absolute_difference_as_percent_of_the_mean_size": 14.7, "mean_absolute_difference_in_changes_between_members_as_percent_of_their_mean_size": 6.6}}}]}